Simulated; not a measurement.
{"series": "The (100) films of CoSi (B20) with both faces ending in Co and Si that, as cut, lies 0.87 Å above the next layer, of Co and Si, with N on the upper face", "what_changes": "the thickness", "about": "These values are gathered from the members' own records, and the series may have further members that aren't given here. A pair of members is compared in the methods that have both. The methods disagree on it if two put it in opposite orders, each by more than any stated margin, and it's otherwise too close to tell if one is within that margin. Signs are counted likewise. A percentage is null where the mean size is within the margin. Agreement between methods doesn't show that they're right.", "quantities": [{"quantity": "the ballistic conductance per area along [010], in 1/(fΩ m²)", "methods_and_checks": ["Plane-wave DFT in VASP, for perfect, free-standing cuts through the crystal, relaxed in r²SCAN, and scaled to each other method's lattice. The cover has one atom in each repeat of the bare film, or 5.2 per nm². It's perfectly ordered, so it changes the bands but scatters nothing. Its atoms lie 4.4 Å apart, in rows that are 4.4 Å apart and run at 0° to [010] and 90° to [001]. Sizes are nominal. The ballistic conductance counts the open channels at 300 K, and isn't a resistivity. It hasn't been checked against measurements."], "members": [{"member": "0.66 nm, of Co6NSi6", "note": "It has moments in r²SCAN, unlike the bulk in these runs. r²SCAN tends to overestimate a metal's moments, so they may be too large or spurious. The methods differ by over half on the largest moment, which is part of their spread. In RPBE the conductance changes by over half within 0.1 eV of the chemical potential, so a small error in the levels would move it much.", "r²SCAN": 0.265, "PBEsol": 0.294, "RPBE": 0.239}, {"member": "1.10 nm, of Co10NSi10", "note": "It has moments in r²SCAN, unlike the bulk in these runs. r²SCAN tends to overestimate a metal's moments, so they may be too large or spurious. The methods differ by over half on the largest moment, which is part of their spread.", "r²SCAN": 0.242, "PBEsol": 0.271, "RPBE": 0.22}, {"member": "1.75 nm, of Co16NSi16", "note": "It has moments in r²SCAN, unlike the bulk in these runs. r²SCAN tends to overestimate a metal's moments, so they may be too large or spurious. The methods differ by over half on the largest moment, which is part of their spread.", "r²SCAN": 0.139, "PBEsol": 0.188, "RPBE": 0.16}], "agreement": {"margin": 0.002, "all methods": {"on_each_member's_sign": {"agree": 3, "disagree": 0}, "on_each_pair's_order": {"agree": 3, "disagree": 0}}, "PBEsol against r²SCAN": {"on_each_member's_sign": {"agree": 3, "disagree": 0}, "on_each_pair's_order": {"agree": 3, "disagree": 0}, "mean_difference": 0.0357, "mean_absolute_difference_as_percent_of_the_mean_size": 16.6, "mean_absolute_difference_in_changes_between_members_as_percent_of_their_mean_size": 15.9}, "RPBE against r²SCAN": {"on_each_member's_sign": {"agree": 3, "disagree": 0}, "on_each_pair's_order": {"agree": 3, "disagree": 0}, "mean_difference": -0.009, "mean_absolute_difference_as_percent_of_the_mean_size": 10.7, "mean_absolute_difference_in_changes_between_members_as_percent_of_their_mean_size": 37.3}}}, {"quantity": "the ballistic conductance per area along [001], in 1/(fΩ m²)", "methods_and_checks": ["Plane-wave DFT in VASP, for perfect, free-standing cuts through the crystal, relaxed in r²SCAN, and scaled to each other method's lattice. The cover has one atom in each repeat of the bare film, or 5.2 per nm². It's perfectly ordered, so it changes the bands but scatters nothing. Its atoms lie 4.4 Å apart, in rows that are 4.4 Å apart and run at 0° to [010] and 90° to [001]. Sizes are nominal. The ballistic conductance counts the open channels at 300 K, and isn't a resistivity. It hasn't been checked against measurements."], "members": [{"member": "0.66 nm, of Co6NSi6", "note": "It has moments in r²SCAN, unlike the bulk in these runs. r²SCAN tends to overestimate a metal's moments, so they may be too large or spurious. The methods differ by over half on the largest moment, which is part of their spread. In RPBE the conductance changes by over half within 0.1 eV of the chemical potential, so a small error in the levels would move it much.", "r²SCAN": 0.25, "PBEsol": 0.28, "RPBE": 0.208}, {"member": "1.10 nm, of Co10NSi10", "note": "It has moments in r²SCAN, unlike the bulk in these runs. r²SCAN tends to overestimate a metal's moments, so they may be too large or spurious. The methods differ by over half on the largest moment, which is part of their spread.", "r²SCAN": 0.166, "PBEsol": 0.228, "RPBE": 0.186}, {"member": "1.75 nm, of Co16NSi16", "note": "It has moments in r²SCAN, unlike the bulk in these runs. r²SCAN tends to overestimate a metal's moments, so they may be too large or spurious. The methods differ by over half on the largest moment, which is part of their spread.", "r²SCAN": 0.132, "PBEsol": 0.162, "RPBE": 0.145}], "agreement": {"margin": 0.002, "all methods": {"on_each_member's_sign": {"agree": 3, "disagree": 0}, "on_each_pair's_order": {"agree": 3, "disagree": 0}}, "PBEsol against r²SCAN": {"on_each_member's_sign": {"agree": 3, "disagree": 0}, "on_each_pair's_order": {"agree": 3, "disagree": 0}, "mean_difference": 0.0407, "mean_absolute_difference_as_percent_of_the_mean_size": 22.3, "mean_absolute_difference_in_changes_between_members_as_percent_of_their_mean_size": 27.1}, "RPBE against r²SCAN": {"on_each_member's_sign": {"agree": 3, "disagree": 0}, "on_each_pair's_order": {"agree": 3, "disagree": 0}, "mean_difference": -0.003, "mean_absolute_difference_as_percent_of_the_mean_size": 13.7, "mean_absolute_difference_in_changes_between_members_as_percent_of_their_mean_size": 52.5}}}, {"quantity": "the adsorption energy over half a molecule, in eV", "methods_and_checks": ["Plane-wave DFT in VASP, for perfect, free-standing cuts through the crystal, relaxed in r²SCAN, and scaled to each other method's lattice. The cover has one atom in each repeat of the bare film, or 5.2 per nm². It's perfectly ordered, so it changes the bands but scatters nothing. Its atoms lie 4.4 Å apart, in rows that are 4.4 Å apart and run at 0° to [010] and 90° to [001]. Sizes are nominal. The ballistic conductance counts the open channels at 300 K, and isn't a resistivity. It hasn't been checked against measurements."], "members": [{"member": "0.66 nm, of Co6NSi6", "note": "It has moments in r²SCAN, unlike the bulk in these runs. r²SCAN tends to overestimate a metal's moments, so they may be too large or spurious. The methods differ by over half on the largest moment, which is part of their spread. In RPBE the conductance changes by over half within 0.1 eV of the chemical potential, so a small error in the levels would move it much.", "r²SCAN": -0.07, "PBEsol": 0.04, "RPBE": 0.45}, {"member": "1.10 nm, of Co10NSi10", "note": "It has moments in r²SCAN, unlike the bulk in these runs. r²SCAN tends to overestimate a metal's moments, so they may be too large or spurious. The methods differ by over half on the largest moment, which is part of their spread.", "r²SCAN": -0.02, "PBEsol": 0.04, "RPBE": 0.42}, {"member": "1.75 nm, of Co16NSi16", "note": "It has moments in r²SCAN, unlike the bulk in these runs. r²SCAN tends to overestimate a metal's moments, so they may be too large or spurious. The methods differ by over half on the largest moment, which is part of their spread.", "r²SCAN": -0.02, "PBEsol": -0.01, "RPBE": 0.39}], "agreement": {"margin": 0.03, "all methods": {"on_each_member's_sign": {"agree": 0, "disagree": 1, "too_close_to_tell": 2}, "on_each_pair's_order": {"agree": 0, "disagree": 1, "too_close_to_tell": 2}}, "PBEsol against r²SCAN": {"on_each_member's_sign": {"agree": 0, "disagree": 1, "too_close_to_tell": 2}, "on_each_pair's_order": {"agree": 0, "disagree": 1, "too_close_to_tell": 2}, "mean_difference": 0.06, "mean_absolute_difference_as_percent_of_the_mean_size": 163.6, "mean_absolute_difference_in_changes_between_members_as_percent_of_their_mean_size": 200.0}, "RPBE against r²SCAN": {"on_each_member's_sign": {"agree": 0, "disagree": 1, "too_close_to_tell": 2}, "on_each_pair's_order": {"agree": 0, "disagree": 1, "too_close_to_tell": 2}, "mean_difference": 0.457, "mean_absolute_difference_as_percent_of_the_mean_size": 1245.5, "mean_absolute_difference_in_changes_between_members_as_percent_of_their_mean_size": 220.0}}}]}